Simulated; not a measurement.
{"property": "segregation of a dopant, solute or vacancy to a planar fault", "host": "Cu", "host_structure": "fcc", "fault": "top of the slip by 1/6[1 1 -2] on (1 1 1)", "guest": "Cd on a site of Cu", "series": ["Guests on sites of Cu at the top of the slip by 1/6[1 1 -2] on (1 1 1) in fcc Cu"], "definition": "A segregation energy is that of the cell with the guest at a site, less that with it at the reference, 11.4 Å from the fault's middle. A negative one means that the fault binds the guest. The crystal has slipped by 0.53 of the vector, where its energy is highest, so a negative one lowers the barrier to slip.", "method": "r²SCAN, with plane waves and PAW, in a fixed periodic cell of 132 sites, in which the faults lie 23 Å apart and the guest 8.8 Å from its images. The learned potential PET-MAD, which knows no charge, relaxed 15 starts, with the guest or its neighbours pushed off each site. r²SCAN relaxed every atom, from each ideal site, keeping each start's symmetry, with each atomic plane's centre held sideways. The plane waves faded out smoothly about a cutoff of 450 eV, with Gaussian smearing of 0.2 eV, and energies are taken to zero width. It was relaxed on 4×4×1 k-points, and its energy is on 7×7×2. The DFT code's search for lower electronic states ran on each final structure, on the coarser mesh, and included magnetic ones. PBEsol and RPBE repeated the main sites as single points on r²SCAN's structures, at 360 and 360 eV. The structures were scaled by 0.997 for PBEsol and 1.027 for RPBE, which brings the pure host to that functional's own volume. There is no spin–orbit coupling, and no vibration or temperature. Neighbours are listed out to 3.08 Å, or to 1.22 times the nearest one's distance if that is more.", "known_errors": "These segregation energies haven't been checked against measurements. Wider or longer cells, or denser k-meshes, moved the energies of ten substitutional solutes in nonmagnetic elemental metals by 0.005 eV (5%) on average, and at most by 0.02. Larger cells weren't tried in compounds. A search with three times the starts and no symmetry changed one of 13 cases drawn at random, none of them an interstitial, by over 0.01 eV. That was Ni in TiN, by 0.06, which can leave its site in several directions. A metal's expansion is an estimate, corrected by the finer mesh's stress and a guessed stiffness, and can differ by 0.05 Å from its relaxed structure's.", "segregation_energy_on_the_site_nearest_the_fault's_middle_eV": {"r2SCAN": -0.1, "PBEsol": -0.102, "RPBE": -0.088}, "agreement": "The methods agree on the sign. They span 0.014, or 14% of their mean size.", "sites": [{"height_ang": -1.06, "segregation_energy_eV": {"r2SCAN": -0.1, "PBEsol": -0.102, "RPBE": -0.088}, "r2SCAN": {"without_the_guest": {"neighbours_ang": "2 Cu at 2.471, 9 Cu at 2.529, 1 Cu at 3.018, 1 Cu at 3.081", "bader_charge_e": 0.0}, "neighbours_ang": "2 Cu at 2.565, 2 Cu at 2.587, 4 Cu at 2.612, 3 Cu at 2.635, 1 Cu at 2.993, 1 Cu at 3.056", "move_off_the_site_ang": 0.04, "bader_charge_e": 0.19, "segregation_on_the_coarser_mesh_eV": -0.1}}, {"height_ang": -3.13, "segregation_energy_eV": {"r2SCAN": -0.012, "PBEsol": -0.013, "RPBE": -0.01}, "r2SCAN": {"without_the_guest": {"neighbours_ang": "12 Cu at 2.529", "bader_charge_e": 0.0}, "neighbours_ang": "6 Cu at 2.598, 6 Cu at 2.619", "move_off_the_site_ang": 0.01, "bader_charge_e": 0.19, "segregation_on_the_coarser_mesh_eV": -0.016}}, {"height_ang": -5.19, "segregation_energy_eV": {"r2SCAN": 0.0}, "r2SCAN": {"without_the_guest": {"neighbours_ang": "12 Cu at 2.528", "bader_charge_e": 0.0}, "neighbours_ang": "6 Cu at 2.598, 6 Cu at 2.617", "move_off_the_site_ang": 0.0, "bader_charge_e": 0.19, "segregation_on_the_coarser_mesh_eV": -0.003}}, {"height_ang": -9.32, "segregation_energy_eV": {"r2SCAN": 0.0}, "r2SCAN": {"without_the_guest": {"neighbours_ang": "12 Cu at 2.528", "bader_charge_e": 0.0}, "neighbours_ang": "6 Cu at 2.598, 6 Cu at 2.617", "move_off_the_site_ang": 0.0, "bader_charge_e": 0.19, "segregation_on_the_coarser_mesh_eV": 0.0}}, {"height_ang": -11.39, "role": "the reference", "stands_at_eV": 0.0, "r2SCAN": {"without_the_guest": {"neighbours_ang": "12 Cu at 2.528", "bader_charge_e": 0.0}, "neighbours_ang": "6 Cu at 2.598, 6 Cu at 2.617", "move_off_the_site_ang": 0.0, "bader_charge_e": 0.19}}], "change_in_the_fault's_energy_for_each_percent_of_those_sites_mJ_per_m2": {"about": "It's an estimate for dilute guests spread at random, with no segregation. One part sums the energies on the 6 atomic planes of Cu nearest the fault, and is uncertain by about 0.9, from the reference alone. The other is from the fault's own stress, as each per cent changes the lattice by +0.246%, taken as alike along all axes.", "r2SCAN": -4.5, "its_parts": {"from_the_sites": -6.5, "from_the_lattice": 2.0}}, "relaxation_volume_at_the_reference_from_the_cell's_pressure_r2SCAN_ang3": 8.4, "clean_fault_r2SCAN": {"energy_mJ_per_m2": 187, "expansion_along_the_normal_ang": 0.06, "volume_for_each_site_ang3": 11.46}, "perfect_crystal_r2SCAN": {"space_group": "Fm-3m (225)", "unstrained_cell_to_which_the_indices_refer": {"a_ang": 3.576, "b_ang": 3.576, "c_ang": 3.576, "alpha": 90.0, "beta": 90.0, "gamma": 90.0}, "bulk_modulus_at_fixed_shape_and_sites_GPa": 162}, "structures_r2SCAN": {"about": "The atoms are those nearest the guest, in Å from it, with z along the fault's normal.", "cell_ang": [[7.585, -4.379, 0.0], [0.0, 8.759, 0.0], [-0.594, -0.343, 22.775]], "at_a_height_of_-1.06_ang": ["Cd 0.000 0.000 0.000", "Cu -0.618 1.162 2.201", "Cu 0.697 -1.116 2.201", "Cu 1.300 -2.237 -0.020", "Cu -1.287 2.244 -0.020", "Cu -1.315 -2.255 -0.045", "Cu -2.610 -0.012 -0.045", "Cu 1.312 2.258 -0.046", "Cu 2.612 0.007 -0.046", "Cu 0.002 1.500 -2.165", "Cu 1.300 -0.748 -2.165", "Cu -1.298 -0.749 -2.168", "Cu -1.853 -1.070 2.092", "Cu 1.929 1.114 2.092", "Cu 0.003 -2.906 -2.105", "Cu -2.515 1.455 -2.105", "Cu 2.520 1.455 -2.117", "Cu -0.588 -3.264 2.097", "Cu -3.120 1.122 2.097", "Cu 3.200 -1.073 2.098", "Cu 0.670 3.308 2.098", "Cu -0.597 -0.345 4.194", "Cu -1.867 3.324 2.111", "Cu 1.945 -3.279 2.111", "Cu 0.003 -4.375 -0.035", "Cu -3.787 2.191 -0.035", "Cu 3.791 2.188 -0.047", "Cu -1.258 3.664 -2.112", "Cu 2.544 -2.922 -2.112", "Cu 3.809 -0.740 -2.120"], "at_the_reference": ["Cd 0.000 0.000 0.000", "Cu 1.299 2.250 0.000", "Cu 2.598 0.000 0.000", "Cu -1.299 -2.250 0.000", "Cu 1.299 -2.250 0.000", "Cu -2.598 0.000 0.000", "Cu -1.299 2.250 0.000", "Cu -1.302 -0.752 -2.141", "Cu -1.302 0.752 2.141", "Cu 0.000 1.504 -2.141", "Cu 0.000 -1.504 2.141", "Cu 1.302 -0.752 -2.141", "Cu 1.302 0.752 2.141", "Cu -2.519 -1.454 2.074", "Cu 2.519 1.454 -2.074", "Cu 2.519 -1.454 2.074", "Cu 0.000 -2.908 -2.074", "Cu 0.000 2.908 2.074", "Cu -2.519 1.454 -2.074", "Cu 3.793 2.190 0.000", "Cu 0.000 4.379 0.000", "Cu 3.793 -2.190 0.000", "Cu 3.806 -0.740 -2.080", "Cu -2.544 2.927 2.080", "Cu -1.262 3.667 -2.080", "Cu -1.262 -3.666 2.080", "Cu 1.262 3.666 -2.080", "Cu 1.262 -3.667 2.080", "Cu 2.544 -2.927 -2.080", "Cu -3.806 0.740 2.080"]}, "run_times": ["r²SCAN relaxation of the perfect crystal, in the DFT code (1 atoms): 12 s on 8 vCPUs (AMD EPYC).", "r²SCAN single points of the perfect crystal, in the DFT code (11 atoms): 170 s on 8 vCPUs (AMD EPYC).", "r²SCAN relaxations and single points along a slip, in the DFT code, 2 runs (11 atoms): 108 to 1,056 s each on 16 vCPUs (AMD EPYC).", "a search of a guest's sites and forms on the learned potential PET-MAD (132 atoms): 45 s on 16 vCPUs (Intel Xeon).", "r²SCAN runs of the wide cell without a guest, in the DFT code, 2 runs (132 atoms): 114 to 477 s each on 16 vCPUs (AMD EPYC).", "r²SCAN relaxation and single point of a guest at one site, in the DFT code, 5 runs (132 atoms): 939 to 1,436 s each on 16 vCPUs (AMD EPYC).", "PBEsol search for the perfect crystal's volume, in the DFT code (1 atoms): 4 s on 8 vCPUs (AMD EPYC).", "PBEsol single points on r²SCAN's structures, in the DFT code, 3 runs (132 atoms): 378 to 485 s each on 16 vCPUs (AMD EPYC).", "RPBE search for the perfect crystal's volume, in the DFT code (1 atoms): 6 s on 8 vCPUs (AMD EPYC).", "RPBE single points on r²SCAN's structures, in the DFT code, 3 runs (132 atoms): 349 to 530 s each on 16 vCPUs (AMD EPYC)."]}